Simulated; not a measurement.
{"material": "R-3 Mo₃Te₄(01-12) on F-43m BN(110)", "family": "metals on semiconductors and insulators", "design": {"substrate": "BN F-43m", "film": "Mo3Te4", "fit": 1}, "method": "One abrupt interface between two stoichiometric slabs in vacuum, at 0 K, with the film strained to the substrate. Indices are on the axes of each space group's standard setting. Each crystal was relaxed beforehand in r²SCAN+rVV10 in VASP. The learned potential PET-MAD ranked its faces and endings, and with D3 chose the arrangement, and but for magnetic metals and some other magnets set the film's thinning and inner displacements and each slab's far face, which DFT holds as they are. r²SCAN+rVV10 in our DFT code (PAW, 480 eV, dipole correction) relaxed up to 6 Å on each side of the interface, and the same atoms of each slab alone, for up to three pairs of endings. The values are those of the pair with the highest work of separation less the cost of its two cuts, which is the potential's less what the bare slabs gain in DFT. Band edges are those of the unstrained bulk crystals in HSE06, plus any spin–orbit shift from r²SCAN in VASP, lined up by the atoms' potentials in each slab's middle, and followed to the interface along any field there.", "check_against_measurements": {"summary": "The barriers were compared with published measurements on 249 pairs, whatever face was measured and with a pair's two barriers related by its measured gap, and were 0.45 eV off for electrons and 0.53 for holes (root mean square), with the largest misses on wide gaps. Their differences between two substrates under one metal beat predicting none, though for electrons only narrowly without the gaps of over 5 eV, but those between two metals on one substrate didn't: they were 0.44 eV off against 0.38, though 70% of those measured at 0.2 eV or more had the right sign. The works were compared with those of 62 pairs, mostly from liquid drops on ceramics or glass and then raised by 28% (the median by which the solid metals' calculated surface energies exceed their liquids' measured surface tensions), and were 0.76 J/m² too high on average, most of all on nitrides, SiC and diamond, and their differences were worse than predicting none (1.04 against 0.54 J/m²). The dipole is unchecked. Where two metals' barriers were calculated to differ by 0.65 eV or more, the measured difference was typically a third of that, so a ranking of metals is the calculation's, and may not hold in real contacts. The 25 electron barriers that were calculated at 0.6 eV or less, with 1.5 eV or more for holes, were 0.5 eV too low on average. About a fifth of the library was added after this comparison: most of its magnets, ordered alloys and semimetals, every crystal of over 24 atoms, and those with Pr, Nd or a noble gas. Eleven electron barriers with those metals, seven of them Cr's, were then 0.77 eV off, or 0.43 without Cr on BN, which was 2.2 eV too low. Three more were stopped unfinished.", "properties": {"electron barrier": {"bar": "missed, with an error in a change of substrate of 0.63 eV, against a bar of 0.40 and 1.31 for predicting no change", "least_change_taken_as_resolved": "0.65 eV"}, "hole barrier": {"bar": "missed, with an error in a change of substrate of 0.80 eV, against a bar of 0.40 and 1.71 for predicting no change", "least_change_taken_as_resolved": "0.8 eV"}}, "failed": {"a barrier's change between two metals on one substrate": "an error of 0.44 eV, against a bar of 0.40 and 0.38 for predicting no change", "work of separation": "an error in a change of 1.04 J/m², against a bar of 0.45 and 0.54 for predicting no change"}}, "known_limit": "Against measurements of liquid metals on crystals with a gap, this method's works of separation did worse than predicting no change. They are those of ideal, clean faces, and can be many times the measured ones, above all on diamond, SiC and nitrides. Our DFT code often warns that a k-mesh, which is shifted off Γ, lacks the crystal's symmetry. For 107 bulk crystals with that warning, the HSE06 gaps were within 0.1 eV of VASP's. Its effect on the slabs is untested.", "warnings": ["Nothing tests how far the two crystals would react in time, or whether this interface could be grown. Other faces, endings or oxygen contents can give very different values."], "substrate": {"formula": "BN", "space_group": "F-43m", "lattice_lengths_A": [3.611, 3.611, 3.611], "face": "(110)", "cells_in_the_ending": 1, "outer_planes_before_relaxing": "BN, BN at 1.3 Å, BN at 2.6 Å", "on_the_relaxed_bare_face": "each element's outermost atom lies at a depth of 0.0 Å for N and 0.2 Å for B", "hse06_gap_eV": 5.79, "r2scan_rvv10_gap_without_spin_orbit_coupling_eV": 4.96, "spin_orbit_coupling_included": false, "bare_ionisation_energy_eV": 7.94, "bare_electron_affinity_eV": 2.15}, "film": {"formula": "Mo3Te4", "space_group": "R-3", "lattice_lengths_A": [10.278, 10.278, 11.773], "face": "(01-12)", "cells_in_the_ending": 1, "outer_planes_before_relaxing": "Te, Te at 0.4 Å, Mo at 1.2 Å, Mo at 1.8 Å (the cut goes through a plane of Te₂, and leaves it partly filled, with Te)", "on_the_relaxed_bare_face": "each element's outermost atom lies at a depth of 0.0 Å for Te and 1.2 Å for Mo", "note": "The lattice lengths are the unstrained crystal's, and the bare levels the strained film's.", "bare_work_function_eV": 5.28}, "fit": "1 cell of Mo₃Te₄(01-12) on 8 of BN(110), with [01-1-1] along [001], in 73.7 Å² and 218 atoms; the film is strained by +1.5% and −0.6% in the plane and +0.3% along its normal", "values": {"electron_barrier_eV": 3.39, "hole_barrier_eV": 2.4, "work_of_separation_J_per_m2": 0.24, "shortest_distance_across_A": 2.69, "interface_dipole_eV": -0.27}, "standard_errors": {}, "definitions": {"electron_barrier_eV": "The substrate's conduction edge less the Fermi level.", "hole_barrier_eV": "The Fermi level less the substrate's valence edge.", "work_of_separation_J_per_m2": "The energy to part the interface into two relaxed slabs, with the film still strained.", "shortest_distance_across_A": "The shortest distance between an atom of the substrate and one of the film.", "interface_dipole_eV": "How far joining raises the film's levels against the substrate's, from where a common vacuum level puts them."}, "search": ["the learned potential PET-MAD, with D3's dispersion, relaxed 32 placings, and has a work of separation of 0.25 J/m² for this one", "BN ends, before relaxing and in one cell of its face, in BN, BN at 1.3 Å, BN at 2.6 Å", "Mo₃Te₄ ends, before relaxing and in one cell of its face, in Te, Te at 0.4 Å, Mo at 1.2 Å, Mo at 1.8 Å (the cut goes through a plane of Te₂, and leaves it partly filled, with Te)"], "other_endings": [], "bonding": "shortest distance across 2.69 Å (Te–B, the film's atom first); contacts within 1.17 times their covalent radii and 0.7 Å of both atoms' shortest: none", "structure": {"cell_A": [[0.0, 7.221, 0.0], [-10.212, 0.0, 0.0], [0.0, 0.0, 43.2]], "symbols": "B N B N B N B N B N B N B N B N B N B N B N B N B N B N B N B N B N B N B N B N B N B N B N B N B N B N B N B N B N B N B N B N B N B N B N B N B N B N B N B N B N B N B N B N B N B N B N B N B N B N B N B N B N B N B N B N B N B N B N B N B N B N B N B N B N B N B N B N B N B N B N B N B N B N B N B N B N B N B N B N B N B N B N B N B N B N B N B N Te Te Mo Mo Te Te Mo Mo Te Te Mo Mo Te Te Te Te Mo Mo Te Te Mo Mo Te Te Mo Mo Te Te Te Te Mo Mo Te Te Mo Mo Te Te Mo Mo Te Te", "substrate_atoms": 176, "positions_from_the_learned_potential_A": [[-7.66, 3.42, 6.74], [-6.38, 2.76, 6.52], [-6.38, 1.8, 7.74], [-7.66, 0.92, 7.76], [-7.66, 7.22, 9.08], [-6.38, 2.71, 9.07], [-6.38, 1.81, 10.33], [-7.66, 0.9, 10.33], [-7.66, 3.61, 11.61], [-6.38, 2.71, 11.61], [-6.38, 1.81, 12.89], [-7.66, 0.9, 12.89], [-7.66, 0.0, 14.16], [-6.38, 2.71, 14.16], [-6.38, 1.81, 15.44], [-7.66, 0.9, 15.44], [-7.66, 7.21, 16.69], [-6.38, 2.71, 16.71], [-6.38, 1.8, 18.02], [-7.66, 0.92, 18.01], [-7.66, 7.04, 19.03], [-6.38, 2.77, 19.26], [-7.66, 7.03, 6.74], [-6.38, 6.38, 6.52], [-6.38, 5.41, 7.74], [-7.66, 4.53, 7.76], [-7.66, 3.61, 9.08], [-6.38, 6.32, 9.07], [-6.38, 5.42, 10.33], [-7.66, 4.51, 10.33], [-7.66, 7.22, 11.61], [-6.38, 6.32, 11.61], [-6.38, 5.42, 12.89], [-7.66, 4.51, 12.89], [-7.66, 3.61, 14.16], [-6.38, 6.32, 14.16], [-6.38, 5.42, 15.44], [-7.66, 4.51, 15.44], [-7.66, 3.61, 16.68], [-6.38, 6.31, 16.71], [-6.38, 5.41, 18.02], [-7.65, 4.53, 18.01], [-7.65, 3.42, 19.02], [-6.38, 6.38, 19.25], [-5.11, 3.42, 6.74], [-3.83, 2.76, 6.52], [-3.83, 1.8, 7.74], [-5.11, 0.92, 7.76], [-5.11, 7.22, 9.08], [-3.83, 2.71, 9.07], [-3.83, 1.81, 10.33], [-5.11, 0.9, 10.33], [-5.11, 3.61, 11.61], [-3.83, 2.71, 11.61], [-3.83, 1.81, 12.89], [-5.11, 0.9, 12.89], [-5.11, 0.0, 14.16], [-3.83, 2.71, 14.16], [-3.83, 1.81, 15.44], [-5.11, 0.9, 15.44], [-5.1, 7.22, 16.69], [-3.83, 2.7, 16.71], [-3.83, 1.8, 18.02], [-5.11, 0.92, 18.02], [-5.1, 7.04, 19.04], [-3.83, 2.76, 19.26], [-5.11, 7.03, 6.74], [-3.83, 6.38, 6.52], [-3.83, 5.41, 7.74], [-5.11, 4.53, 7.76], [-5.11, 3.61, 9.08], [-3.83, 6.32, 9.07], [-3.83, 5.42, 10.33], [-5.11, 4.51, 10.33], [-5.11, 7.22, 11.61], [-3.83, 6.32, 11.61], [-3.83, 5.42, 12.89], [-5.11, 4.51, 12.89], [-5.11, 3.61, 14.16], [-3.83, 6.32, 14.16], [-3.83, 5.42, 15.44], [-5.11, 4.51, 15.44], [-5.1, 3.6, 16.69], [-3.83, 6.31, 16.72], [-3.82, 5.41, 18.03], [-5.1, 4.53, 18.02], [-5.1, 3.42, 19.04], [-3.82, 6.38, 19.26], [-2.55, 3.42, 6.74], [-1.28, 2.76, 6.52], [-1.28, 1.8, 7.74], [-2.55, 0.92, 7.76], [-2.55, 7.22, 9.08], [-1.28, 2.71, 9.07], [-1.28, 1.81, 10.33], [-2.55, 0.9, 10.33], [-2.55, 3.61, 11.61], [-1.28, 2.71, 11.61], [-1.28, 1.81, 12.89], [-2.55, 0.9, 12.89], [-2.55, 0.0, 14.16], [-1.28, 2.71, 14.16], [-1.28, 1.81, 15.44], [-2.55, 0.9, 15.44], [-2.55, 7.21, 16.69], [-1.28, 2.71, 16.72], [-1.28, 1.81, 18.04], [-2.56, 0.92, 18.02], [-2.55, 7.04, 19.04], [-1.28, 2.73, 19.31], [-2.55, 7.03, 6.74], [-1.28, 6.38, 6.52], [-1.28, 5.41, 7.74], [-2.55, 4.53, 7.76], [-2.55, 3.61, 9.08], [-1.28, 6.32, 9.07], [-1.28, 5.42, 10.33], [-2.55, 4.51, 10.33], [-2.55, 7.22, 11.61], [-1.28, 6.32, 11.61], [-1.28, 5.42, 12.89], [-2.55, 4.51, 12.89], [-2.55, 3.61, 14.16], [-1.28, 6.32, 14.16], [-1.28, 5.42, 15.44], [-2.55, 4.51, 15.44], [-2.55, 3.61, 16.69], [-1.27, 6.32, 16.71], [-1.27, 5.41, 18.02], [-2.55, 4.53, 18.03], [-2.55, 3.41, 19.05], [-1.27, 6.4, 19.24], [-0.0, 3.42, 6.74], [-8.94, 2.76, 6.52], [-8.94, 1.8, 7.74], [-0.0, 0.92, 7.76], [-10.21, 7.22, 9.08], [-8.94, 2.71, 9.07], [-8.94, 1.81, 10.33], [-10.21, 0.9, 10.33], [0.0, 3.61, 11.61], [-8.94, 2.71, 11.61], [-8.94, 1.81, 12.89], [-10.21, 0.9, 12.89], [-10.21, 0.0, 14.16], [-8.94, 2.71, 14.16], [-8.94, 1.81, 15.44], [0.0, 0.9, 15.44], [-10.21, 7.22, 16.69], [-8.93, 2.71, 16.69], [-8.93, 1.81, 18.01], [-10.21, 0.94, 18.01], [-10.21, 7.06, 19.02], [-8.92, 2.76, 19.21], [-0.0, 7.03, 6.74], [-8.94, 6.38, 6.52], [-8.94, 5.41, 7.74], [-0.0, 4.53, 7.76], [-10.21, 3.61, 9.08], [-8.94, 6.32, 9.07], [-8.94, 5.42, 10.33], [-10.21, 4.51, 10.33], [0.0, 7.22, 11.61], [-8.94, 6.32, 11.61], [-8.94, 5.42, 12.89], [-10.21, 4.51, 12.89], [-10.21, 3.61, 14.16], [-8.94, 6.32, 14.16], [-8.94, 5.42, 15.44], [0.0, 4.51, 15.44], [-0.0, 3.61, 16.7], [-8.94, 6.32, 16.7], [-8.94, 5.4, 18.0], [-0.01, 4.52, 18.01], [-10.21, 3.49, 19.17], [-8.93, 6.38, 19.19], [-0.28, 1.64, 36.68], [-1.76, 5.26, 36.26], [-9.72, 3.95, 35.42], [-1.79, 2.92, 34.81], [-7.37, 2.8, 34.58], [-8.65, 6.3, 34.39], [-9.83, 1.71, 34.01], [-0.95, 5.28, 33.62], [-2.17, 0.66, 33.27], [-3.56, 4.26, 33.15], [-9.01, 3.99, 32.75], [-1.2, 3.05, 32.17], [-5.43, 1.19, 31.76], [-6.77, 4.98, 31.36], [-9.2, 1.55, 31.35], [-0.33, 5.36, 30.94], [-4.55, 3.5, 30.57], [-6.95, 2.55, 29.94], [-2.21, 2.29, 29.62], [-3.58, 5.87, 29.52], [-4.74, 1.29, 29.11], [-6.09, 4.89, 28.74], [-7.25, 0.3, 28.32], [-8.62, 3.88, 28.23], [-3.88, 3.62, 27.91], [-6.27, 2.67, 27.28], [-0.41, 0.81, 26.83], [-1.68, 4.6, 26.43], [-4.02, 1.21, 26.46], [-5.4, 4.96, 26.07], [-9.66, 3.11, 25.7], [-1.85, 2.2, 24.9], [-7.28, 1.75, 24.82], [-8.67, 5.51, 24.68], [-9.91, 0.88, 24.19], [-0.97, 4.47, 23.82], [-2.16, 7.16, 23.21], [-3.36, 3.44, 22.96], [-8.86, 3.22, 23.2], [-0.95, 2.3, 22.29], [-8.82, 1.03, 21.65], [-10.04, 4.75, 21.36]], "relaxed_positions_A": [[-7.66, 3.42, 6.74], [-6.38, 2.76, 6.52], [-6.38, 1.8, 7.74], [-7.66, 0.92, 7.76], [-7.66, 7.22, 9.08], [-6.38, 2.71, 9.07], [-6.38, 1.81, 10.33], [-7.66, 0.9, 10.33], [-7.66, 3.61, 11.61], [-6.38, 2.71, 11.61], [-6.38, 1.81, 12.89], [-7.66, 0.9, 12.89], [-7.66, 0.0, 14.16], [-6.38, 2.71, 14.16], [-6.38, 1.81, 15.44], [-7.66, 0.9, 15.44], [-7.66, 7.21, 16.7], [-6.38, 2.7, 16.71], [-6.38, 1.79, 18.04], [-7.66, 0.92, 18.01], [-7.66, 7.04, 19.04], [-6.38, 2.76, 19.26], [-7.66, 7.03, 6.74], [-6.38, 6.38, 6.52], [-6.38, 5.41, 7.74], [-7.66, 4.53, 7.76], [-7.66, 3.61, 9.08], [-6.38, 6.32, 9.07], [-6.38, 5.42, 10.33], [-7.66, 4.51, 10.33], [-7.66, 7.22, 11.61], [-6.38, 6.32, 11.61], [-6.38, 5.42, 12.89], [-7.66, 4.51, 12.89], [-7.66, 3.61, 14.16], [-6.38, 6.32, 14.16], [-6.38, 5.42, 15.44], [-7.66, 4.51, 15.44], [-7.66, 3.6, 16.7], [-6.38, 6.31, 16.71], [-6.38, 5.4, 18.04], [-7.66, 4.53, 18.02], [-7.66, 3.42, 19.05], [-6.39, 6.37, 19.26], [-5.11, 3.42, 6.74], [-3.83, 2.76, 6.52], [-3.83, 1.8, 7.74], [-5.11, 0.92, 7.76], [-5.11, 7.22, 9.08], [-3.83, 2.71, 9.07], [-3.83, 1.81, 10.33], [-5.11, 0.9, 10.33], [-5.11, 3.61, 11.61], [-3.83, 2.71, 11.61], [-3.83, 1.81, 12.89], [-5.11, 0.9, 12.89], [-5.11, 0.0, 14.16], [-3.83, 2.71, 14.16], [-3.83, 1.81, 15.44], [-5.11, 0.9, 15.44], [-5.11, 7.21, 16.7], [-3.83, 2.7, 16.71], [-3.83, 1.79, 18.04], [-5.11, 0.91, 18.02], [-5.11, 7.03, 19.05], [-3.84, 2.76, 19.26], [-5.11, 7.03, 6.74], [-3.83, 6.38, 6.52], [-3.83, 5.41, 7.74], [-5.11, 4.53, 7.76], [-5.11, 3.61, 9.08], [-3.83, 6.32, 9.07], [-3.83, 5.42, 10.33], [-5.11, 4.51, 10.33], [-5.11, 7.22, 11.61], [-3.83, 6.32, 11.61], [-3.83, 5.42, 12.89], [-5.11, 4.51, 12.89], [-5.11, 3.61, 14.16], [-3.83, 6.32, 14.16], [-3.83, 5.42, 15.44], [-5.11, 4.51, 15.44], [-5.11, 3.6, 16.7], [-3.83, 6.31, 16.71], [-3.83, 5.4, 18.05], [-5.11, 4.53, 18.02], [-5.11, 3.42, 19.05], [-3.83, 6.37, 19.27], [-2.55, 3.42, 6.74], [-1.28, 2.76, 6.52], [-1.28, 1.8, 7.74], [-2.55, 0.92, 7.76], [-2.55, 7.22, 9.08], [-1.28, 2.71, 9.07], [-1.28, 1.81, 10.33], [-2.55, 0.9, 10.33], [-2.55, 3.61, 11.61], [-1.28, 2.71, 11.61], [-1.28, 1.81, 12.89], [-2.55, 0.9, 12.89], [-2.55, 0.0, 14.16], [-1.28, 2.71, 14.16], [-1.28, 1.81, 15.44], [-2.55, 0.9, 15.44], [-2.55, 7.21, 16.7], [-1.28, 2.71, 16.72], [-1.28, 1.8, 18.04], [-2.56, 0.92, 18.02], [-2.56, 7.04, 19.05], [-1.29, 2.74, 19.28], [-2.55, 7.03, 6.74], [-1.28, 6.38, 6.52], [-1.28, 5.41, 7.74], [-2.55, 4.53, 7.76], [-2.55, 3.61, 9.08], [-1.28, 6.32, 9.07], [-1.28, 5.42, 10.33], [-2.55, 4.51, 10.33], [-2.55, 7.22, 11.61], [-1.28, 6.32, 11.61], [-1.28, 5.42, 12.89], [-2.55, 4.51, 12.89], [-2.55, 3.61, 14.16], [-1.28, 6.32, 14.16], [-1.28, 5.42, 15.44], [-2.55, 4.51, 15.44], [-2.55, 3.6, 16.7], [-1.28, 6.31, 16.71], [-1.27, 5.4, 18.05], [-2.55, 4.52, 18.03], [-2.56, 3.41, 19.06], [-1.28, 6.39, 19.25], [-0.0, 3.42, 6.74], [-8.94, 2.76, 6.52], [-8.94, 1.8, 7.74], [-0.0, 0.92, 7.76], [-10.21, 7.22, 9.08], [-8.94, 2.71, 9.07], [-8.94, 1.81, 10.33], [-10.21, 0.9, 10.33], [0.0, 3.61, 11.61], [-8.94, 2.71, 11.61], [-8.94, 1.81, 12.89], [-10.21, 0.9, 12.89], [-10.21, 0.0, 14.16], [-8.94, 2.71, 14.16], [-8.94, 1.81, 15.44], [0.0, 0.9, 15.44], [-10.21, 7.21, 16.7], [-8.94, 2.7, 16.71], [-8.94, 1.8, 18.03], [-10.21, 0.92, 18.01], [-10.21, 7.05, 19.04], [-8.93, 2.75, 19.24], [-0.0, 7.03, 6.74], [-8.94, 6.38, 6.52], [-8.94, 5.41, 7.74], [-0.0, 4.53, 7.76], [-10.21, 3.61, 9.08], [-8.94, 6.32, 9.07], [-8.94, 5.42, 10.33], [-10.21, 4.51, 10.33], [0.0, 7.22, 11.61], [-8.94, 6.32, 11.61], [-8.94, 5.42, 12.89], [-10.21, 4.51, 12.89], [-10.21, 3.61, 14.16], [-8.94, 6.32, 14.16], [-8.94, 5.42, 15.44], [0.0, 4.51, 15.44], [0.0, 3.61, 16.71], [-8.94, 6.31, 16.7], [-8.94, 5.4, 18.03], [-0.0, 4.52, 18.03], [-10.21, 3.47, 19.16], [-8.94, 6.37, 19.22], [-0.15, 1.68, 37.02], [-1.62, 5.3, 36.61], [-9.58, 3.99, 35.76], [-1.66, 2.96, 35.15], [-7.23, 2.84, 34.92], [-8.52, 6.34, 34.73], [-9.7, 1.75, 34.35], [-0.82, 5.32, 33.97], [-2.04, 0.7, 33.61], [-3.42, 4.29, 33.5], [-8.88, 4.02, 33.09], [-1.07, 3.09, 32.51], [-5.3, 1.23, 32.1], [-6.64, 5.02, 31.7], [-9.06, 1.59, 31.69], [-0.2, 5.4, 31.29], [-4.42, 3.54, 30.91], [-6.81, 2.59, 30.28], [-2.08, 2.32, 29.96], [-3.45, 5.91, 29.87], [-4.61, 1.32, 29.45], [-5.95, 4.92, 29.08], [-7.11, 0.34, 28.66], [-8.49, 3.92, 28.57], [-3.75, 3.66, 28.25], [-6.14, 2.7, 27.62], [-0.19, 0.91, 27.15], [-1.51, 4.66, 26.75], [-3.86, 1.26, 26.81], [-5.26, 5.0, 26.43], [-9.5, 3.21, 25.99], [-1.72, 2.3, 25.25], [-7.14, 1.9, 25.09], [-8.44, 5.55, 24.86], [-9.75, 0.95, 24.53], [-0.79, 4.55, 24.13], [-1.97, 7.2, 23.63], [-3.24, 3.55, 23.33], [-8.76, 3.25, 23.42], [-0.91, 2.34, 22.65], [-8.86, 1.0, 21.91], [-10.01, 4.67, 21.56]], "largest_force_eV_per_A": 0.067}, "run_times": ["structure search with the learned potential PET-MAD and D3 (218 atoms): 657 s on 16 vCPUs (Intel Xeon).", "r²SCAN+rVV10 potentials and edges of a bulk crystal in our DFT code (2 atoms): 5 s on 16 vCPUs (AMD EPYC).", "HSE06 band edges of a bulk crystal in our DFT code (2 atoms): 6 s on 16 vCPUs (AMD EPYC).", "r²SCAN+rVV10 relaxation of a slab in our DFT code, 3 runs (42 to 218 atoms): 81 to 923 s each on 16 vCPUs (AMD EPYC).", "r²SCAN+rVV10 single point of a slab in our DFT code, 3 runs (42 to 218 atoms): 104 to 356 s each on 16 vCPUs (AMD EPYC, Intel Xeon)."]}